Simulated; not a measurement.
{"material": "amorphous Si₁₈Ge₉S₇₃", "family": "chalcogenide glasses", "design": {"Ge": 9, "As": 0, "Sb": 0, "Si": 18, "Ga": 0, "chalcogens": {"S": 100}}, "nominal_atomic_percent": {"Si": 18, "Ge": 9, "S": 73.0}, "method": "One small cell of this glass, which a learned potential quenched from the melt. r²SCAN-D3 in the DFT code relaxed the atoms without spin, in a cell whose volume the potential had set, and HSE06 was run on the result. A gap lies between a cell's highest filled and lowest empty levels at Γ. The gap without tail states leaves about four orbitals per hundred atoms out of each band. The formation energy is from the elements' crystals, with no correction. The quench is many orders of magnitude faster than any real melt's, and the glass has no hydrogen or pores, so a deposited film may be denser or lighter. This composition may crystallise or unmix when it is really melted. In tests r²SCAN-D3 lowered the potential's resting cells by 20 to 75 meV/atom, so the potential's structures are approximate.", "check_against_measurements": "None of these values has been checked against measurements.", "atoms_in_the_cell": {"Ge": 7, "S": 59, "Si": 15}, "shows_crystalline_order": false, "formation_energy_ev_per_atom": -0.432, "r2scan_gap_ev": 1.988, "r2scan_gap_without_tail_states_ev": 2.736, "hse06_gap_ev": 2.792, "hse06_gap_without_tail_states_ev": 3.525, "relaxation": {"converged": true, "steps": 20, "energy_change_ev": -1.442, "largest_force_left_ev_per_angstrom": 0.061}, "structure_from_the_learned_potential": {"cubic_cell_side_angstrom": 13.674, "positions_angstrom": {"Ge": [[9.509, 7.123, 9.611], [6.611, 7.334, 6.171], [10.957, 10.38, 0.844], [8.302, 11.824, 2.658], [4.169, 8.837, 11.216], [10.93, 12.741, 4.624], [6.856, 9.319, 9.203]], "S": [[3.589, 4.679, 10.377], [5.041, 13.304, 12.278], [11.91, 8.456, 0.233], [7.698, 7.135, 4.217], [13.174, 0.982, 11.122], [12.501, 0.634, 4.86], [8.307, 5.593, 10.704], [11.05, 7.232, 3.522], [5.6, 9.811, 12.609], [12.606, 2.846, 0.278], [1.648, 2.418, 8.75], [0.179, 5.721, 5.811], [1.487, 0.268, 1.404], [3.32, 10.945, 1.607], [7.944, 4.38, 6.693], [5.675, 5.999, 12.796], [0.314, 4.438, 11.297], [2.466, 3.486, 5.058], [6.465, 11.516, 9.621], [10.33, 11.085, 12.495], [2.924, 4.969, 0.424], [6.601, 12.307, 1.269], [9.702, 13.517, 2.94], [11.617, 10.599, 4.537], [6.672, 5.648, 7.664], [5.335, 7.736, 9.668], [10.465, 0.532, 13.157], [12.51, 11.876, 1.492], [12.511, 4.329, 5.085], [9.829, 4.866, 7.346], [1.089, 11.887, 4.245], [2.727, 1.857, 12.126], [13.368, 5.742, 1.86], [4.805, 7.831, 1.905], [0.507, 8.965, 2.739], [2.739, 2.764, 3.161], [10.123, 13.019, 6.696], [1.877, 5.433, 4.738], [9.187, 9.852, 2.084], [9.119, 12.666, 12.942], [1.03, 1.72, 2.797], [11.424, 6.673, 10.707], [10.693, 3.223, 10.965], [4.592, 7.109, 5.259], [4.149, 13.325, 3.646], [9.916, 6.913, 7.404], [8.835, 9.146, 10.207], [3.233, 10.725, 10.5], [13.511, 13.149, 8.051], [5.699, 4.796, 2.606], [5.867, 10.292, 3.996], [11.865, 2.242, 7.994], [10.098, 5.434, 0.032], [7.141, 9.32, 7.004], [7.366, 11.565, 4.669], [9.168, 2.0, 0.21], [3.996, 0.748, 10.884], [2.535, 7.552, 11.985], [10.478, 3.695, 2.835]], "Si": [[5.054, 11.704, 2.593], [12.602, 2.91, 11.832], [11.969, 0.417, 6.904], [5.726, 6.739, 3.49], [1.999, 3.278, 10.679], [11.86, 5.258, 3.275], [12.573, 7.706, 2.093], [2.417, 12.525, 2.708], [13.488, 1.354, 9.048], [10.194, 5.186, 11.598], [5.114, 11.408, 11.268], [13.247, 10.823, 3.187], [10.622, 3.49, 0.731], [3.628, 5.725, 12.242], [4.768, 5.88, 1.044]]}}, "structure_relaxed_by_dft": {"cubic_cell_side_angstrom": 13.674, "positions_angstrom": {"Ge": [[9.54, 7.359, 9.756], [6.866, 7.113, 6.08], [11.027, 10.411, 0.789], [8.238, 11.908, 2.659], [4.111, 9.018, 11.174], [10.902, 12.595, 4.812], [6.783, 9.352, 9.061]], "S": [[3.538, 4.714, 10.424], [5.364, 13.569, 11.772], [11.73, 8.336, 0.401], [7.581, 7.238, 3.981], [13.022, 0.887, 11.107], [12.477, 0.464, 4.906], [8.32, 5.595, 10.389], [10.953, 7.029, 3.691], [5.69, 10.02, 12.421], [12.25, 2.616, 0.322], [1.65, 2.493, 8.832], [13.665, 5.332, 5.932], [1.401, 0.522, 1.655], [3.322, 11.368, 1.361], [9.323, 4.78, 6.202], [5.66, 6.1, 12.902], [0.358, 4.281, 11.634], [2.819, 3.765, 5.038], [6.356, 11.533, 9.271], [10.731, 11.232, 12.361], [2.839, 4.943, 0.341], [6.602, 12.731, 1.379], [9.663, 13.497, 3.207], [11.628, 10.48, 4.706], [7.507, 5.161, 7.037], [5.132, 7.919, 9.505], [10.273, 0.335, 13.354], [12.641, 11.737, 1.61], [12.485, 3.989, 4.876], [10.759, 5.471, 7.54], [1.207, 11.689, 4.289], [2.669, 1.654, 12.073], [13.146, 5.61, 1.77], [4.389, 7.634, 2.172], [0.383, 8.704, 3.057], [2.81, 3.072, 3.151], [10.25, 12.831, 6.943], [1.733, 5.555, 4.915], [9.092, 10.035, 1.8], [9.109, 12.416, 12.56], [1.019, 1.934, 3.088], [11.305, 6.861, 11.027], [10.705, 3.303, 10.871], [4.724, 6.747, 5.56], [4.08, 13.407, 3.829], [10.323, 7.461, 7.654], [8.619, 9.27, 10.34], [3.145, 10.936, 10.534], [0.012, 13.124, 8.098], [5.68, 4.697, 2.583], [5.708, 10.28, 3.673], [11.948, 2.19, 7.945], [9.677, 5.238, 13.648], [7.307, 9.133, 6.911], [7.21, 11.4, 4.561], [8.844, 1.826, 0.107], [3.915, 0.787, 10.601], [2.605, 7.711, 12.089], [10.186, 3.586, 2.789]], "Si": [[4.992, 11.955, 2.555], [12.497, 2.795, 11.882], [12.059, 0.303, 6.979], [5.575, 6.598, 3.607], [2.021, 3.246, 10.799], [11.679, 5.082, 3.233], [12.442, 7.564, 2.251], [2.382, 12.659, 2.791], [13.539, 1.325, 9.08], [10.061, 5.215, 11.549], [5.123, 11.564, 11.035], [13.265, 10.665, 3.34], [10.264, 3.327, 0.677], [3.648, 5.822, 12.252], [4.648, 5.805, 1.099]]}}, "run_times": ["a learned potential's quench at 0.5 K/ps in LAMMPS, 4 melts to a run, 4 runs (400 atoms): 3,955 to 4,155 s each on 4 vCPUs (AMD EPYC, Intel Xeon).", "a learned potential's quench of 6 small cells in LAMMPS (78 atoms): 178 s on 4 vCPUs (AMD EPYC).", "r²SCAN-D3 relaxation, 6 runs (78 to 81 atoms): 61 to 177 s each on 16 vCPUs (AMD EPYC, Intel Xeon).", "r²SCAN-D3 single point, 6 runs (78 to 81 atoms): 6 to 22 s each on 16 vCPUs (AMD EPYC, Intel Xeon).", "HSE06 single point, 6 runs (78 to 81 atoms): 16 to 34 s each on 16 vCPUs (AMD EPYC, Intel Xeon)."]}